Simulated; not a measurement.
{"formula": "Ba9SrTi10O30", "space_group": "P4", "property": "the electronic and static permittivities, Born charges and optical vibrations at Γ", "method": {"name": "the dielectric response, starting from the crystal as relaxed in r²SCAN+rVV10", "program": "our DFT code", "run_in": "r²SCAN+rVV10", "as_run": ["Our DFT code calculated the response to a field by perturbation theory in r²SCAN, and the vibrations at Γ from displacements in r²SCAN+rVV10, for the relaxed crystal."], "by_quantity": ["birefringence: r²SCAN, of the electrons alone, at long wavelengths; in size", "electronic permittivity: r²SCAN", "refractive index: r²SCAN, of the electrons alone, at long wavelengths"], "in_general": "Perturbation theory gives the electronic permittivity and, except in most magnets, the Born charges. Where it can't take the ground state's functional, another stands in. Harmonic vibrations give the ions' part. Against measurements, r²SCAN's electronic permittivity was typically 5% off (HSE06's 2%), at worst 31% high or 66% low, and the top frequency 3%. Across 120 crystals, r²SCAN's static permittivity was typically 4% off below 20, and 21% above. Our DFT code gives the electrons' response and force constants. A repeat uses VASP. Our own scripts take slopes where runs give only forces or Berry phases, impose symmetry and sum rules, find the modes, and apply Gonze and Lee's formulas.", "caveats": ["But for a few atoms, the crystal's cell is nearly 10 copies of a smaller one. The smaller cell's bands and phonon branches are folded into this one's zone, so a gap may be direct, or a state or mode lie at Γ, only by that folding.", "The real crystal has Ba and Sr at random. This is an ordered model of it, in a supercell of ten formula units."]}, "notes": ["Our DFT code calculated the response to a field by perturbation theory in r²SCAN, and the vibrations at Γ from displacements in r²SCAN+rVV10, for the relaxed crystal.", "But for a few atoms, the crystal's cell is nearly 10 copies of a smaller one. The smaller cell's bands and phonon branches are folded into this one's zone, so a gap may be direct, or a state or mode lie at Γ, only by that folding."], "caution": "Some of these results are doubtful; see the notes after them.", "structure": {"cell": {"a": 8.856, "c": 8.094}, "sites": [["Ba", "1a", 0, 0, 0], ["Ba", "4d", 0.1995, 0.4007, -0.0004], ["Ba", "4d", 0.1997, 0.4004, 0.5], ["Sr", "1a", 0, 0, 0.4942], ["Ti", "1b", 0.5, 0.5, 0.242], ["Ti", "1b", 0.5, 0.5, 0.7416], ["Ti", "4d", 0.0997, 0.7013, 0.2432], ["Ti", "4d", 0.0994, 0.702, 0.7402], ["O", "1b", 0.5, 0.5, 0.0141], ["O", "1b", 0.5, 0.5, 0.5141], ["O", "2c", 0, 0.5, 0.2595], ["O", "2c", 0, 0.5, 0.7564], ["O", "4d", 0.0986, 0.1975, 0.2621], ["O", "4d", 0.099, 0.1986, 0.7568], ["O", "4d", 0.0995, 0.7013, 0.0151], ["O", "4d", 0.0989, 0.7047, 0.5133], ["O", "4d", 0.3003, 0.6011, 0.2587], ["O", "4d", 0.3, 0.6011, 0.7577]], "relaxed_in": "r²SCAN+rVV10", "starting_structure": "a guess, made by putting Sr on some of the Ba sites of a supercell of BaTiO3"}, "values": {"electronic_permittivity": "5.58 (in r²SCAN)", "static_permittivity": null, "refractive_index": "2.362 (in r²SCAN)", "birefringence": "0.12 (in r²SCAN)", "lowest_optical_vibration_at_Γ_in_cm⁻¹": -113, "highest_vibration_at_Γ_without_the_longitudinal_shift_in_cm⁻¹": 779, "highest_vibration_at_Γ_with_the_longitudinal_shift_in_cm⁻¹": 779}, "notes_on_the_results": {"notes": ["Electronic permittivity ε∞, with the ions held: 5.77 in the plane of a and b and 5.20 along c, with a mean of 5.58. Well below the gap and above the vibrations, the mean gives a refractive index of 2.362, and the birefringence is 0.120, with the lower index for a field along c.", "Born charges in e, as means over directions, with their range over an element's sites: Ba +2.75 to +2.76, Sr +2.57, Ti +6.50 to +6.52, O −3.19 to −2.87.", "The static permittivity is too unsure to count as a result. A vibration at Γ is imaginary, at 113i cm⁻¹, so in r²SCAN+rVV10 the crystal would distort, unless zero-point motion or heat holds it. The ions' response holds only at a minimum. From the electrons and the real vibrations alone, the static permittivity would be 8.94 in the plane of a and b and 27.3 along c, with a mean of 15.0.", "Optical vibrations at Γ, without the longitudinal shift, run from 113i to 779 cm⁻¹, and number 147. Other imaginary ones lie at 78i cm⁻¹. The lowest one's kinetic energy is 54% O and 46% Ti, and the highest one's 93% O. With the field that a long polar wave brings, the polar vibrations reach 773 cm⁻¹ at most, so the highest frequency is still the 779 of one that isn't polar.", "By site, the lowest vibration's kinetic energy is 19% Ti3 and 18% Ti4."], "on_the_method": {"caveats": ["The static permittivity is too unsure to count as a result. A vibration at Γ is imaginary, at 113i cm⁻¹, so in r²SCAN+rVV10 the crystal would distort, unless zero-point motion or heat holds it.", "Other imaginary ones lie at 78i cm⁻¹."]}}, "run_times": {"this_calculation": ["Our DFT code, r²SCAN+rVV10 finite-difference Γ-point phonons with their ground state (50 atoms, 36 k-points): 1.7 h on 16 vCPUs (AMD EPYC).", "Our DFT code, r²SCAN DFPT permittivity and Born charges with their ground state (50 atoms, 36 k-points, 4×4×4 k-mesh for the field's response in a reduced basis): 8.0 min on 16 vCPUs (AMD EPYC).", "Together these used 29 vCPU-hours."]}}